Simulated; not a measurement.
{"title": "Ordered monolayers of R–PO(OH)₂ (R = phenyl) on bare tetragonal SrTiO₃(001), SrO-ended", "method": "Plane-wave PAW DFT in VASP 6.6.1, at 0 K with no vibrations. rev-vdW-DF2 relaxed the structures, and r²SCAN+rVV10, optB88-vdW and BEEF-vdW are single points on those. The three vdW-DFs use VASP's recommended PAW datasets at 500 eV, and r²SCAN+rVV10 harder ones at 600 eV. The single points have real-space projectors, a dipole correction and on a metal a finer mesh of k-points than the relaxations. Smearing is Gaussian, of 0.15 eV on a metal and otherwise 0.03, and energies are extrapolated to none. At each density, rigid molecules with extended chains were packed from random starts, the learned potential PET-MAD-S with D3 relaxed and varied the best of those, and DFT relaxed the lowest few. The free molecule is the lowest of up to four conformers, with its chain extended. A second search on the potential began from the lowest arrangements of the heads and their protons that it had found with ethyl tails. Where a layer seemed to lie too high it had a further start, which was built from a like layer with another tail or on a like face, or came from a longer search on the potential.", "known_errors": "This kind of calculation missed our marks against measured monolayers, each of which was compared at its measured density, or else at the one with the lowest energy per molecule. For 33 layers the change of work function was off by 0.5 to 0.6 eV (69 to 87%, by the functional), mostly too negative, which is about as poor as guessing one value. Only 8 of those were measured from a clean face, and there rev-vdW-DF2 was off by 0.4 eV (56%). The tilts of 22 were off by 23° (109%), mostly too large. The thicknesses of 13 were off by 18%, and the densities of 18 by 19%, both mostly too small. The energies are unchecked. A second, harder search of 55 random layers found a packing over 0.1 eV lower for 3 of them, by up to 0.3 eV (16%). It moved their changes of work function, which depend strongly on the packing, by about 0.14 eV (12%) on average, and by up to 1.6 eV. Finer k-points moved 16 layers' energies by at most 0.02 eV (0.3% on average). The layer is a perfect crystal with at most three molecules in its cell, on a flat face. So small a cell can space the heads unevenly, which overstates a layer's crowding. A real layer has disordered chains, domains and pinholes, and may rebuild the face, as thiolates do on Cu, Ag and Au by binding adatoms. The search started from the stated form of the head, with acidic protons free to move, so another form may be lower. No barrier to forming the layer, or to its falling apart, was calculated. The energies leave out the entropy that a gas loses on binding, and any solvent, so they don't by themselves say which density forms. ", "face": {"name": "bare tetragonal SrTiO₃(001), SrO-ended", "made": "The slab was cut from the bulk crystal, with 5 planes, of which the lowest 2 are held. Its back is bare and relaxed. It keeps the lattice constants of r²SCAN+rVV10, and was relaxed again in each layer's own cell.", "caveat": "This slab is the plain cut of the crystal's low-temperature form, and leaves out any reconstruction of the real face.", "known_error": "This slab is thin: with four more planes, one layer's change of work function grew by 0.29 eV (12%), and the energy moved by at most 0.05 eV (4%). "}, "molecule": {"formula": "C₆H₇O₃P", "smiles": "OP(=O)(O)c1ccccc1", "R": "phenyl"}, "equation": "R–PO(OH)₂ → RPO₃H* + H*", "notation": "* marks what is on the face, and a negative energy is downhill from the clean face and the gas. The H* is on one of the face's anions. A tilt is from the face's normal, and the thickness runs from the clean face's highest atom to each molecule's highest, both other than H, and is averaged over the cell's molecules. The change of work function is that of the vacuum level over the face, against that under the slab. It leaves out band bending.", "layers": [{"molecules_per_nm²": 4.95, "area_per_molecule_Å²": 20.2, "molecules_in_the_cell": 3, "k_points": "3×2", "energy_of_the_equation_per_molecule_eV": {"rev-vdW-DF2": -2.91, "r²SCAN+rVV10": -3.21, "optB88-vdW": -3.24, "BEEF-vdW": -2.34}, "energy_per_area_in_rev-vdW-DF2_eV_per_nm²": -14.4, "change_of_work_function_eV": {"rev-vdW-DF2": 1.53, "r²SCAN+rVV10": 1.72, "optB88-vdW": 1.56, "BEEF-vdW": 1.68}, "tilt_of_each_tail_degrees": [14, 12, 15], "thickness_Å": 7.3, "each_molecule's_bonds_to_the_face_Å": ["O–Sr 2.64, O–Sr 2.64, O–Sr 2.72, O–Sr 2.93, O–Sr 3.08", "O–Sr 2.48, O–Sr 2.60, O–Sr 2.83, O–Sr 3.05", "O–Sr 2.56, O–Sr 2.62, O–Sr 3.02"], "packings_relaxed_with_the_potential": 480, "DFT's_other_packings_above_it_eV_per_molecule": [0.02, 0.04, 0.04, 0.06]}, {"molecules_per_nm²": 3.3, "area_per_molecule_Å²": 30.3, "molecules_in_the_cell": 1, "k_points": "3×3", "energy_of_the_equation_per_molecule_eV": {"rev-vdW-DF2": -3.3, "r²SCAN+rVV10": -3.53, "optB88-vdW": -3.64, "BEEF-vdW": -3.16}, "energy_per_area_in_rev-vdW-DF2_eV_per_nm²": -10.9, "change_of_work_function_eV": {"rev-vdW-DF2": 1.62, "r²SCAN+rVV10": 1.78, "optB88-vdW": 1.65, "BEEF-vdW": 1.79}, "tilt_of_each_tail_degrees": [49], "thickness_Å": 6.2, "each_molecule's_bonds_to_the_face_Å": ["O–Sr 2.42, O–Sr 2.47, O–Sr 2.64, O–Sr 2.64, O–Sr 3.12, C–Sr 3.12"], "packings_relaxed_with_the_potential": 237, "DFT's_other_packings_above_it_eV_per_molecule": [0.18, 0.18, 0.27], "notes_on_the_results": {"doubts": ["Protons moved as it relaxed. In each cell the molecules have given 2 to the face, where by the equation they give 1. The values are of the relaxed structure.", "One of the face's Sr has moved by 2.3 Å under the layer, and the values include that change of the face."]}}, {"molecules_per_nm²": 2.2, "area_per_molecule_Å²": 45.4, "molecules_in_the_cell": 2, "k_points": "2×2", "energy_of_the_equation_per_molecule_eV": {"rev-vdW-DF2": -3.58, "r²SCAN+rVV10": -3.88, "optB88-vdW": -3.84, "BEEF-vdW": -3.42}, "energy_per_area_in_rev-vdW-DF2_eV_per_nm²": -7.9, "change_of_work_function_eV": {"rev-vdW-DF2": 1.96, "r²SCAN+rVV10": 2.14, "optB88-vdW": 1.98, "BEEF-vdW": 2.09}, "tilt_of_each_tail_degrees": [29, 30], "thickness_Å": 6.5, "each_molecule's_bonds_to_the_face_Å": ["O–Sr 2.55, O–Sr 2.56, O–Sr 2.63, O–Sr 2.65, O–Sr 2.67", "O–Sr 2.54, O–Sr 2.56, O–Sr 2.65, O–Sr 2.67, O–Sr 2.67"], "packings_relaxed_with_the_potential": 432, "DFT's_other_packings_above_it_eV_per_molecule": [0.0, 0.01, 0.02], "notes_on_the_results": {"doubts": ["Protons moved as it relaxed. In each cell the molecules have given 4 to the face, where by the equation they give 2. The values are of the relaxed structure.", "One of the face's Sr has moved by 1.3 Å under the layer, and the values include that change of the face."]}}], "between_the_densities": {"molecules_per_nm²_with_the_lowest_energy_per_molecule": {"rev-vdW-DF2": 2.2, "r²SCAN+rVV10": 2.2, "optB88-vdW": 2.2, "BEEF-vdW": 2.2}, "one_density_is_within_0.05_eV_of_the_lowest_in_every_method": true, "energy_of_each_added_molecule_eV": {"from 2.20 to 3.30 per nm²": {"rev-vdW-DF2": -2.7, "r²SCAN+rVV10": -2.8, "optB88-vdW": -3.2, "BEEF-vdW": -2.6}, "from 3.30 to 4.95 per nm²": {"rev-vdW-DF2": -2.1, "r²SCAN+rVV10": -2.6, "optB88-vdW": -2.5, "BEEF-vdW": -0.7}}, "note": "An added molecule's energy is a small difference between two layers, which magnifies their errors several times."}, "structure_of_one_layer": {"molecules_per_nm²": 4.95, "cell_Å": [[5.502, 0.0, 0.0], [0.0, 11.005, 0.0], [0.0, 0.0, 36.0]], "atoms_Å": ["Sr 2.75 0.00 1.19 held", "Sr 5.50 2.75 1.19 held", "O 5.50 0.00 1.00 held", "O 2.75 2.75 1.00 held", "Ti 2.75 2.75 2.92 held", "Ti 5.50 0.00 2.92 held", "O 1.31 1.44 2.95 held", "O 4.19 4.06 2.96 held", "O 4.06 1.31 2.96 held", "O 1.44 4.19 2.95 held", "Sr 5.49 2.71 4.97", "Sr 2.74 -0.03 4.98", "O 2.74 2.89 4.94", "O 0.05 -0.07 4.88", "Ti 5.53 0.04 6.97", "Ti 2.79 2.71 6.84", "O 4.26 3.99 7.13", "O 1.25 1.54 6.80", "O 1.52 4.29 7.08", "O 4.03 1.29 6.69", "Sr 2.85 -0.08 9.31", "Sr 5.68 2.64 9.05", "O 5.36 0.09 8.77", "O 2.67 2.35 8.82", "Sr 2.75 5.50 1.19 held", "Sr 5.50 8.26 1.19 held", "O 5.50 5.50 1.00 held", "O 2.75 8.25 1.00 held", "Ti 2.75 8.26 2.92 held", "Ti 5.50 5.50 2.92 held", "O 1.31 6.94 2.95 held", "O 4.19 9.57 2.96 held", "O 4.06 6.82 2.96 held", "O 1.44 9.69 2.95 held", "Sr 5.52 8.29 5.00", "Sr 2.74 5.51 5.02", "O 2.71 8.24 4.98", "O 0.00 5.47 5.02", "Ti 5.51 5.49 6.94", "Ti 2.79 8.29 6.88", "O 4.27 9.47 6.87", "O 1.24 7.03 7.04", "O 1.54 9.76 7.01", "O 3.97 6.74 6.94", "Sr 2.68 5.68 8.97", "Sr 5.58 8.40 8.94", "O 5.53 5.73 9.02", "O 2.96 8.37 9.04", "O 3.94 3.96 10.53", "P 2.92 3.41 11.56", "O 1.52 3.81 11.12", "O 3.07 1.83 11.52", "C 3.28 3.83 13.28", "C 4.49 3.35 13.83", "C 4.75 3.54 15.18", "C 3.83 4.20 16.00", "C 2.64 4.68 15.46", "C 2.36 4.48 14.10", "H 5.22 5.31 9.85", "H 5.22 2.83 13.20", "H 5.69 3.16 15.60", "H 4.05 4.35 17.06", "H 1.91 5.20 16.08", "H 1.41 4.83 13.70", "O -0.01 1.35 11.30", "P 0.24 -0.09 11.79", "O -1.17 -0.83 11.60", "O 1.34 -0.87 11.11", "C 0.49 0.06 13.58", "C 1.65 0.67 14.08", "C 1.79 0.93 15.44", "C 0.79 0.55 16.33", "C -0.36 -0.08 15.85", "C -0.52 -0.31 14.48", "H 3.14 2.99 9.41", "H 2.44 0.97 13.38", "H 2.69 1.43 15.80", "H 0.89 0.75 17.40", "H -1.15 -0.38 16.55", "H -1.43 -0.77 14.10", "O 7.28 7.03 11.02", "P 6.04 7.00 11.90", "O 4.85 7.79 11.32", "O 5.50 5.54 12.09", "C 6.37 7.51 13.60", "C 7.55 8.15 13.98", "C 7.79 8.41 15.33", "C 6.86 8.04 16.30", "C 5.68 7.39 15.92", "C 5.44 7.12 14.57", "H 4.12 1.60 11.51", "H 8.28 8.43 13.21", "H 8.71 8.90 15.63", "H 7.05 8.25 17.35", "H 4.94 7.09 16.67", "H 4.53 6.59 14.28", "H 2.65 8.09 9.94", "H 4.48 -1.87 11.60", "H 6.13 4.79 11.75"]}, "run_times": ["rev-vdW-DF2 relaxation of a molecule in VASP, with the learned potential PET-MAD-S choosing the steps, 2 runs (17 atoms): 363 to 450 s each on 32 vCPUs (AMD EPYC, Intel Xeon).", "single points of a molecule in VASP, in rev-vdW-DF2, optB88-vdW, BEEF-vdW (17 atoms): 207 s on 32 vCPUs (Intel Xeon).", "single points of a molecule in VASP, in r²SCAN+rVV10 (17 atoms): 248 s on 32 vCPUs (AMD EPYC).", "search over packings with the learned potential PET-MAD-S and D3, 20 runs (87 to 106 atoms): 484 to 2,026 s each on 32 vCPUs (AMD EPYC, Intel Xeon).", "rev-vdW-DF2 relaxation in VASP, with the learned potential PET-MAD-S choosing the steps, 11 runs (72 to 106 atoms): 477 to 2,471 s each on 32 vCPUs (AMD EPYC, Intel Xeon).", "rev-vdW-DF2 relaxation in VASP, with the learned potential PET-MAD-S choosing the steps, 8 runs (24 to 48 atoms): 347 to 1,361 s each on 16 vCPUs (AMD EPYC, Intel Xeon).", "single points in VASP, in rev-vdW-DF2, optB88-vdW, BEEF-vdW, 3 runs (72 to 106 atoms): 707 to 1,921 s each on 32 vCPUs (AMD EPYC, Intel Xeon).", "single points in VASP, in r²SCAN+rVV10, 6 runs (24 to 106 atoms): 366 to 2,263 s each on 32 vCPUs (AMD EPYC, Intel Xeon).", "single points in VASP, in rev-vdW-DF2, with spin, 2 runs (99 to 106 atoms): 573 to 1,165 s each on 32 vCPUs (AMD EPYC).", "single points in VASP, in rev-vdW-DF2, optB88-vdW, BEEF-vdW, 3 runs (24 to 48 atoms): 420 to 1,361 s each on 16 vCPUs (AMD EPYC).", "search over packings with the learned potential PET-MAD-S and D3, 11 runs (37 to 41 atoms): 183 to 540 s each on 16 vCPUs (AMD EPYC, Intel Xeon).", "single points in VASP, in rev-vdW-DF2, with spin (41 atoms): 479 s on 16 vCPUs (AMD EPYC)."]}